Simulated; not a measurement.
{"material": "amorphous As₂₂Si₁₂Te₅₂.₈Se₁₃.₂", "family": "chalcogenide glasses", "design": {"Ge": 0, "As": 22, "Sb": 0, "Si": 12, "Ga": 0, "chalcogens": {"Te": 80, "Se": 20}}, "nominal_atomic_percent": {"As": 22, "Si": 12, "Te": 52.8, "Se": 13.2}, "method": "One small cell of this glass, which a learned potential quenched from the melt. r²SCAN-D3 in the DFT code relaxed the atoms without spin, in a cell whose volume the potential had set, and HSE06 was run on the result. A gap lies between a cell's highest filled and lowest empty levels at Γ. The gap without tail states leaves about four orbitals per hundred atoms out of each band. The formation energy is from the elements' crystals, with no correction. The quench is many orders of magnitude faster than any real melt's, and the glass has no hydrogen or pores, so a deposited film may be denser or lighter. This composition may crystallise or unmix when it is really melted. In tests r²SCAN-D3 lowered the potential's resting cells by 20 to 75 meV/atom, so the potential's structures are approximate.", "check_against_measurements": "None of these values has been checked against measurements.", "atoms_in_the_cell": {"As": 18, "Se": 11, "Si": 9, "Te": 43}, "shows_crystalline_order": false, "formation_energy_ev_per_atom": 0.024, "r2scan_gap_ev": 0.727, "r2scan_gap_without_tail_states_ev": 1.176, "hse06_gap_ev": 1.035, "hse06_gap_without_tail_states_ev": 1.569, "relaxation": {"converged": true, "steps": 15, "energy_change_ev": -3.352, "largest_force_left_ev_per_angstrom": 0.048}, "structure_from_the_learned_potential": {"cubic_cell_side_angstrom": 14.004, "positions_angstrom": {"As": [[2.616, 8.038, 5.375], [9.962, 12.723, 2.926], [5.538, 9.765, 8.579], [1.706, 0.897, 14.001], [8.67, 5.739, 6.086], [8.008, 3.28, 6.29], [5.052, 5.578, 5.081], [12.371, 4.431, 1.693], [3.411, 11.198, 0.181], [6.416, 13.812, 13.993], [3.43, 3.893, 1.62], [1.951, 11.241, 3.602], [2.624, 9.556, 1.9], [9.805, 1.868, 0.084], [9.248, 0.315, 10.716], [11.25, 1.771, 8.098], [2.544, 6.592, 11.511], [13.094, 0.182, 8.644]], "Se": [[9.269, 9.512, 9.42], [9.905, 5.98, 8.177], [7.3, 10.649, 12.372], [5.711, 10.443, 6.268], [8.4, 11.177, 1.923], [10.608, 5.456, 4.64], [3.392, 0.628, 12.317], [6.527, 13.731, 4.739], [12.797, 3.454, 7.27], [9.561, 9.035, 4.921], [12.215, 7.864, 2.305]], "Si": [[8.811, 13.702, 4.849], [8.16, 12.173, 13.884], [8.443, 7.364, 9.273], [10.291, 7.409, 3.491], [6.598, 12.516, 6.686], [1.434, 12.548, 0.285], [10.89, 7.472, 0.457], [9.01, 9.269, 11.695], [3.148, 9.299, 8.729]], "Te": [[6.101, 7.193, 8.343], [1.314, 0.439, 5.533], [10.322, 13.396, 13.068], [7.103, 3.7, 9.665], [11.277, 10.878, 4.3], [12.869, 13.367, 6.135], [2.271, 7.136, 7.806], [0.893, 4.284, 0.529], [0.171, 11.939, 12.212], [4.577, 3.627, 13.261], [4.855, 6.292, 12.747], [2.88, 9.183, 11.234], [7.793, 1.271, 1.668], [4.887, 12.497, 1.906], [2.298, 12.921, 10.668], [8.362, 6.835, 11.748], [4.335, 3.588, 9.371], [0.996, 3.096, 10.547], [5.05, 9.239, 2.851], [13.363, 9.99, 8.824], [13.333, 4.889, 9.303], [0.359, 2.446, 3.933], [1.141, 6.918, 13.733], [2.728, 4.115, 5.073], [8.641, 7.155, 1.587], [6.45, 3.551, 4.222], [11.743, 12.107, 9.569], [11.148, 9.556, 13.005], [13.042, 1.621, 11.886], [11.898, 1.841, 1.731], [3.341, 1.232, 2.017], [9.837, 2.029, 4.853], [1.666, 11.239, 7.861], [11.42, 5.248, 13.376], [7.176, 1.653, 11.63], [13.908, 12.139, 2.219], [4.222, 1.746, 7.318], [5.111, 6.496, 2.597], [1.202, 6.2, 4.118], [0.524, 9.6, 5.069], [10.662, 2.627, 10.572], [5.382, 13.568, 8.637], [9.104, 12.533, 7.061]]}}, "structure_relaxed_by_dft": {"cubic_cell_side_angstrom": 14.004, "positions_angstrom": {"As": [[2.701, 8.055, 5.43], [10.138, 12.819, 3.337], [5.453, 9.942, 8.465], [1.802, 1.003, 13.829], [8.708, 5.768, 6.08], [7.81, 3.419, 6.114], [5.259, 5.983, 4.647], [12.486, 4.267, 1.62], [3.523, 11.479, 0.198], [6.628, 13.737, 0.222], [2.621, 4.138, 1.618], [1.856, 11.209, 3.553], [2.74, 9.724, 1.75], [9.893, 1.755, 13.968], [9.175, 0.025, 10.676], [11.496, 1.215, 8.182], [2.344, 6.6, 11.438], [13.515, 0.036, 9.119]], "Se": [[9.198, 9.577, 9.594], [9.693, 5.907, 8.336], [7.423, 10.526, 12.79], [5.439, 10.547, 6.097], [8.837, 11.081, 2.236], [10.694, 5.581, 4.728], [3.584, 0.446, 12.353], [6.434, 0.0, 4.794], [12.5, 3.287, 7.379], [9.609, 9.107, 5.027], [12.204, 7.77, 2.33]], "Si": [[8.72, 13.784, 5.098], [8.338, 12.057, 0.232], [8.335, 7.442, 9.344], [10.26, 7.525, 3.571], [6.256, 12.62, 6.624], [1.476, 12.672, 0.276], [10.799, 7.393, 0.544], [9.071, 9.172, 11.864], [3.152, 9.339, 8.858]], "Te": [[6.031, 7.379, 8.318], [1.107, 0.737, 4.701], [10.397, 13.226, 13.174], [7.43, 3.458, 9.735], [11.426, 11.146, 4.972], [12.999, 13.534, 5.96], [2.206, 7.23, 7.898], [0.515, 4.142, 13.915], [0.421, 11.65, 12.259], [4.435, 3.752, 13.698], [4.74, 6.157, 12.359], [3.156, 9.123, 11.355], [8.066, 1.257, 1.808], [5.026, 12.644, 2.002], [2.514, 12.667, 10.636], [8.311, 6.765, 11.789], [4.664, 3.785, 9.395], [1.05, 3.004, 10.381], [5.233, 9.3, 2.418], [13.454, 9.775, 8.744], [12.999, 4.594, 9.497], [13.887, 3.109, 4.029], [0.991, 6.907, 13.709], [3.287, 4.251, 4.944], [8.563, 7.325, 1.673], [6.89, 4.128, 3.77], [11.864, 12.012, 9.379], [11.298, 9.358, 12.984], [13.626, 0.966, 11.637], [11.992, 1.726, 1.644], [3.279, 1.637, 2.01], [9.813, 2.079, 5.091], [1.679, 11.223, 7.965], [11.024, 5.083, 13.477], [7.014, 1.256, 11.432], [13.842, 11.897, 2.021], [4.047, 2.14, 7.277], [4.908, 6.601, 2.129], [1.256, 6.106, 4.456], [0.496, 9.362, 4.824], [10.447, 2.309, 10.41], [4.688, 13.575, 8.359], [8.687, 12.548, 7.308]]}}, "run_times": ["a learned potential's quench at 0.5 K/ps in LAMMPS, 4 melts to a run, 4 runs (400 to 401 atoms): 6,552 to 7,493 s each on 4 vCPUs (AMD EPYC).", "a learned potential's quench of 6 small cells in LAMMPS (82 atoms): 287 s on 4 vCPUs (AMD EPYC).", "r²SCAN-D3 relaxation, 6 runs (81 to 83 atoms): 118 to 600 s each on 16 vCPUs (AMD EPYC).", "r²SCAN-D3 single point, 6 runs (81 to 83 atoms): 11 to 21 s each on 16 vCPUs (AMD EPYC).", "HSE06 single point, 6 runs (81 to 83 atoms): 30 to 81 s each on 16 vCPUs (AMD EPYC)."]}